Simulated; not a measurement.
{"property": "segregation of a dopant, solute or vacancy to a planar fault", "host": "Mo", "host_structure": "bcc", "fault": "top of the slip by 1/2[1 1 -1] on (1 1 2)", "guest": "Se on a site of Mo", "series": ["Guests on sites of Mo at the top of the slip by 1/2[1 1 -1] on (1 1 2) in bcc Mo"], "definition": "A segregation energy is that of the cell with the guest at a site, less that with it at the reference, 11.0 Å from the fault's middle. A negative one means that the fault binds the guest. The crystal has slipped by 0.43 of the vector, where its energy is highest, so a negative one lowers the barrier to slip.", "method": "r²SCAN, with plane waves and PAW, in a fixed periodic cell of 102 sites, in which the faults lie 22 Å apart and the guest 8.9 Å from its images. The learned potential PET-MAD, which knows no charge, relaxed 15 starts, with the guest or its neighbours pushed off each site. r²SCAN relaxed every atom, from each ideal site, keeping each start's symmetry, with each atomic plane's centre held sideways. The plane waves faded out smoothly about a cutoff of 450 eV, with Gaussian smearing of 0.2 eV, and energies are taken to zero width. It was relaxed on 4×4×1 k-points, and its energy is on 7×7×2. The DFT code's search for lower electronic states ran on each final structure, on the coarser mesh, and included magnetic ones. PBEsol and RPBE repeated the main sites as single points on r²SCAN's structures, at 300 and 300 eV. The structures were scaled by 0.993 for PBEsol and 1.008 for RPBE, which brings the pure host to that functional's own volume. There is no spin–orbit coupling, and no vibration or temperature. Neighbours are listed out to 3.33 Å, or to 1.22 times the nearest one's distance if that is more.", "known_errors": "These segregation energies haven't been checked against measurements. Wider or longer cells, or denser k-meshes, moved the energies of ten substitutional solutes in nonmagnetic elemental metals by 0.005 eV (5%) on average, and at most by 0.02. Larger cells weren't tried in compounds. A search with three times the starts and no symmetry changed one of 13 cases drawn at random, none of them an interstitial, by over 0.01 eV. That was Ni in TiN, by 0.06, which can leave its site in several directions. A metal's expansion is an estimate, corrected by the finer mesh's stress and a guessed stiffness, and can differ by 0.05 Å from its relaxed structure's.", "segregation_energy_on_the_site_nearest_the_fault's_middle_eV": {"r2SCAN": -1.4, "PBEsol": -1.246, "RPBE": -1.239}, "agreement": "The methods agree on the sign. They span 0.161, or 12% of their mean size.", "sites": [{"height_ang": -0.75, "segregation_energy_eV": {"r2SCAN": -1.4, "PBEsol": -1.246, "RPBE": -1.239}, "r2SCAN": {"without_the_guest": {"neighbours_ang": "2 Mo at 2.701, 3 Mo at 2.724, 2 Mo at 2.729, 1 Mo at 2.857, 3 Mo at 3.147", "bader_charge_e": -0.03}, "neighbours_ang": "1 Mo at 2.663, 2 Mo at 2.679, 2 Mo at 2.688, 1 Mo at 2.737, 1 Mo at 2.823, 1 Mo at 2.856, 1 Mo at 3.124, 2 Mo at 3.170", "move_off_the_site_ang": 0.05, "bader_charge_e": -0.91, "segregation_on_the_coarser_mesh_eV": -1.426}}, {"height_ang": -2.03, "segregation_energy_eV": {"r2SCAN": -0.519, "PBEsol": -0.43, "RPBE": -0.452}, "r2SCAN": {"without_the_guest": {"neighbours_ang": "1 Mo at 2.715, 4 Mo at 2.727, 2 Mo at 2.730, 1 Mo at 2.857, 1 Mo at 3.139, 4 Mo at 3.150", "bader_charge_e": 0.02}, "neighbours_ang": "1 Mo at 2.715, 1 Mo at 2.722, 2 Mo at 2.750, 1 Mo at 2.775, 2 Mo at 2.784, 1 Mo at 2.791, 2 Mo at 3.159, 2 Mo at 3.192, 1 Mo at 3.233", "move_off_the_site_ang": 0.08, "bader_charge_e": -0.88, "segregation_on_the_coarser_mesh_eV": -0.558}}, {"height_ang": -3.32, "segregation_energy_eV": {"r2SCAN": -0.068}, "r2SCAN": {"without_the_guest": {"neighbours_ang": "1 Mo at 2.715, 3 Mo at 2.722, 4 Mo at 2.730, 1 Mo at 3.139, 3 Mo at 3.145, 2 Mo at 3.152", "bader_charge_e": 0.01}, "neighbours_ang": "1 Mo at 2.690, 1 Mo at 2.735, 2 Mo at 2.746, 2 Mo at 2.753, 1 Mo at 2.757, 1 Mo at 2.767, 4 Mo at 3.165, 2 Mo at 3.186", "move_off_the_site_ang": 0.02, "bader_charge_e": -0.88, "segregation_on_the_coarser_mesh_eV": -0.129}}, {"height_ang": -9.74, "segregation_energy_eV": {"r2SCAN": 0.001}, "r2SCAN": {"without_the_guest": {"neighbours_ang": "7 Mo at 2.728, 1 Mo at 2.732, 5 Mo at 3.150, 1 Mo at 3.154", "bader_charge_e": 0.0}, "neighbours_ang": "3 Mo at 2.742, 3 Mo at 2.749, 2 Mo at 2.752, 3 Mo at 3.169, 3 Mo at 3.173", "move_off_the_site_ang": 0.0, "bader_charge_e": -0.89, "segregation_on_the_coarser_mesh_eV": -0.07}}, {"height_ang": -11.03, "role": "the reference", "stands_at_eV": 0.0, "r2SCAN": {"without_the_guest": {"neighbours_ang": "8 Mo at 2.729, 6 Mo at 3.150", "bader_charge_e": 0.0}, "neighbours_ang": "4 Mo at 2.743, 4 Mo at 2.750, 6 Mo at 3.169", "move_off_the_site_ang": 0.0, "bader_charge_e": -0.89}}], "relaxation_volume_at_the_reference_from_the_cell's_pressure_r2SCAN_ang3": -0.6, "clean_fault_r2SCAN": {"energy_mJ_per_m2": 1591, "expansion_along_the_normal_ang": 0.18, "volume_for_each_site_ang3": 15.77}, "perfect_crystal_r2SCAN": {"space_group": "Im-3m (229)", "unstrained_cell_to_which_the_indices_refer": {"a_ang": 3.151, "b_ang": 3.151, "c_ang": 3.151, "alpha": 90.0, "beta": 90.0, "gamma": 90.0}, "bulk_modulus_at_fixed_shape_and_sites_GPa": 272}, "structures_r2SCAN": {"about": "The atoms are those nearest the guest, in Å from it, with z along the fault's normal.", "cell_ang": [[0.0, -8.912, 0.0], [8.186, 4.456, 0.0], [0.646, -2.228, 22.051]], "at_a_height_of_-0.75_ang": ["Se 0.000 0.000 0.000", "Mo 0.957 0.000 -2.485", "Mo -0.872 -2.214 -1.230", "Mo -0.869 2.216 -1.231", "Mo -0.255 2.207 1.513", "Mo -0.258 -2.207 1.513", "Mo -2.737 -0.003 0.015", "Mo 0.687 0.001 2.739", "Mo 2.856 0.004 0.023", "Mo -1.806 0.002 -2.549", "Mo 1.866 2.247 -1.228", "Mo 1.868 -2.246 -1.231", "Mo -2.075 0.000 2.859", "Mo 2.535 -2.274 1.558", "Mo 2.539 2.280 1.559", "Mo -2.956 2.240 1.538", "Mo -2.961 -2.241 1.541", "Mo 3.400 0.001 2.790", "Mo 0.036 2.233 -3.790", "Mo 0.037 -2.231 -3.791", "Mo -3.611 -2.218 -1.240", "Mo -3.613 2.219 -1.239", "Mo 0.054 4.458 0.042", "Mo 3.695 0.000 -2.520", "Mo -1.130 2.228 4.088", "Mo -1.130 -2.226 4.090", "Mo 1.592 2.227 4.099", "Mo 1.590 -2.226 4.100"], "at_the_reference": ["Se 0.000 0.000 0.000", "Mo 0.917 0.000 -2.584", "Mo -0.917 0.000 2.584", "Mo 2.744 0.000 0.000", "Mo -2.744 0.000 0.000", "Mo 0.923 2.246 1.289", "Mo -0.923 -2.246 -1.289", "Mo 0.923 -2.249 1.290", "Mo -0.923 2.249 -1.290", "Mo 1.831 2.239 -1.292", "Mo -1.831 -2.239 1.292", "Mo 1.831 -2.241 -1.293", "Mo -1.831 2.241 1.293", "Mo 1.831 -0.001 2.588", "Mo -1.831 0.001 -2.588", "Mo 3.636 -2.228 1.287", "Mo -3.636 2.228 -1.287", "Mo 0.000 -4.456 0.000", "Mo 3.637 2.229 1.288", "Mo -3.637 -2.229 -1.288", "Mo -0.001 -2.233 -3.857", "Mo 0.001 2.233 3.857", "Mo 0.000 2.232 -3.858", "Mo 0.000 -2.232 3.858", "Mo -3.647 0.001 2.571", "Mo 3.647 -0.001 -2.571"]}, "run_times": ["r²SCAN relaxation of the perfect crystal, in the DFT code (1 atoms): 13 s on 8 vCPUs (AMD EPYC).", "r²SCAN single points of the perfect crystal, in the DFT code, in which at least one calculation stopped for want of memory (17 atoms): 650 s on 8 vCPUs (AMD EPYC).", "r²SCAN relaxations and single points along a slip, in the DFT code, 2 runs (17 atoms): 301 to 2,166 s each on 16 vCPUs (AMD EPYC).", "a search of a guest's sites and forms on the learned potential PET-MAD (102 atoms): 38 s on 16 vCPUs (AMD EPYC).", "r²SCAN runs of the wide cell without a guest, in the DFT code, 2 runs (102 atoms): 251 to 820 s each on 16 vCPUs (AMD EPYC, Intel Xeon).", "r²SCAN relaxation and single point of a guest at one site, in the DFT code, 5 runs (102 atoms): 1,190 to 4,837 s each on 16 vCPUs (AMD EPYC, AMD EPYC 9755, Intel Xeon, Intel Xeon 6975P-C).", "PBEsol search for the perfect crystal's volume, in the DFT code (1 atoms): 5 s on 8 vCPUs (AMD EPYC).", "PBEsol single points on r²SCAN's structures, in the DFT code, 3 runs (102 atoms): 658 to 1,259 s each on 16 vCPUs (AMD EPYC 9755, Intel Xeon, Intel Xeon 6975P-C).", "RPBE search for the perfect crystal's volume, in the DFT code (1 atoms): 6 s on 8 vCPUs (AMD EPYC).", "RPBE single points on r²SCAN's structures, in the DFT code, 3 runs (102 atoms): 761 to 1,255 s each on 16 vCPUs (AMD EPYC 9755, Intel Xeon)."]}